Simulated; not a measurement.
{"series": "The size of Ca on a site of Al in crystals with a gap, at the charge -1", "what_changes": "the host", "about": "These values are gathered from the members' own records, and the series may have further members that aren't given here. A pair of members is compared in the methods that have both. The methods disagree on it if two put it in opposite orders, each by more than any stated margin, and it's otherwise too close to tell if one is within that margin. Signs are counted likewise. A percentage is null where the mean size is within the margin. Agreement between methods doesn't show that they're right.", "quantities": [{"quantity": "the relaxation volume with the Fermi level tied to the valence band's edge, in Å³", "methods_and_checks": ["Plane-wave PAW DFT, from supercells' stresses, with each method on its own lattice. Against measurements, and as a share of their mean size, HSE06 missed the volumes of 12 dopants in Si, Ge, GaAs and diamond by 20% on average, the pressure shifts of 16 levels in Si, Ge, GaAs and InP by 19%, and the traceless dipoles of 6 defects in Si and diamond by 26%, with every clear sign right. Most of those levels' shifts are largely the band's own. No other host was checked, and so no oxide or nitride."], "members": [{"member": "wurtzite AlN", "HSE06": 12.7, "DD-r²SCAN": 12.7, "r²SCAN": 12.6}, {"member": "α-Al2O3", "HSE06": 12.7, "DD-r²SCAN": 12.5, "r²SCAN": 12.6}], "agreement": {"margin": 0.7, "all methods": {"on_each_member's_sign": {"agree": 2, "disagree": 0}, "on_each_pair's_order": {"agree": 0, "disagree": 0, "too_close_to_tell": 1}}, "DD-r²SCAN against HSE06": {"on_each_member's_sign": {"agree": 2, "disagree": 0}, "on_each_pair's_order": {"agree": 0, "disagree": 0, "too_close_to_tell": 1}, "mean_difference": -0.1, "mean_absolute_difference_as_percent_of_the_mean_size": 0.8, "mean_absolute_difference_in_changes_between_members_as_percent_of_their_mean_size": null}, "r²SCAN against HSE06": {"on_each_member's_sign": {"agree": 2, "disagree": 0}, "on_each_pair's_order": {"agree": 0, "disagree": 0, "too_close_to_tell": 1}, "mean_difference": -0.1, "mean_absolute_difference_as_percent_of_the_mean_size": 0.8, "mean_absolute_difference_in_changes_between_members_as_percent_of_their_mean_size": null}}}]}